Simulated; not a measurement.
{"series": "Ordered monolayers: R = 12,12,12-trifluorododecyl; bare Ir(111); 3.14 molecules per nm²", "what_changes": "the head", "about": "These values are gathered from the members' own records, and the series may have further members that aren't given here. A pair of members is compared in the methods that have both. The methods disagree on it if two put it in opposite orders, each by more than any stated margin, and it's otherwise too close to tell if one is within that margin. Signs are counted likewise. A percentage is null where the mean size is within the margin. Agreement between methods doesn't show that they're right.", "quantities": [{"quantity": "the energy of the equation, per molecule, in eV", "methods_and_checks": ["Plane-wave PAW DFT in VASP 6.6.1, at 0 K with no vibrations. rev-vdW-DF2 relaxed the structures, and r²SCAN+rVV10, optB88-vdW and BEEF-vdW are single points on those. These calculations missed our marks against measured monolayers, as their changes of work function are off by 69 to 87%, mostly too negative, and their energies are unchecked. A second, harder search of 55 random layers found a packing over 0.1 eV lower for 3 of them, by up to 0.3 eV (16%). It moved their changes of work function, which depend strongly on the packing, by about 0.14 eV (12%) on average, and by up to 1.6 eV."], "members": [{"member": "R–COOH → RCOO* + ½ H₂", "rev-vdW-DF2": -1.72, "r²SCAN+rVV10": -1.9, "optB88-vdW": -2.17, "BEEF-vdW": -1.36}, {"member": "R–PO(OH)₂ → RPO₃H* + ½ H₂", "rev-vdW-DF2": -2.25, "r²SCAN+rVV10": -2.49, "optB88-vdW": -2.73, "BEEF-vdW": -1.71}, {"member": "R–SH → RS* + ½ H₂", "rev-vdW-DF2": -2.82, "r²SCAN+rVV10": -3.03, "optB88-vdW": -3.14, "BEEF-vdW": -2.19}], "agreement": {"margin": 0.1, "all methods": {"on_each_member's_sign": {"agree": 3, "disagree": 0}, "on_each_pair's_order": {"agree": 3, "disagree": 0}}, "r²SCAN+rVV10 against rev-vdW-DF2": {"on_each_member's_sign": {"agree": 3, "disagree": 0}, "on_each_pair's_order": {"agree": 3, "disagree": 0}, "mean_difference": -0.21, "mean_absolute_difference_as_percent_of_the_mean_size": 9.3, "mean_absolute_difference_in_changes_between_members_as_percent_of_their_mean_size": 5.5}, "optB88-vdW against rev-vdW-DF2": {"on_each_member's_sign": {"agree": 3, "disagree": 0}, "on_each_pair's_order": {"agree": 3, "disagree": 0}, "mean_difference": -0.417, "mean_absolute_difference_as_percent_of_the_mean_size": 18.4, "mean_absolute_difference_in_changes_between_members_as_percent_of_their_mean_size": 14.5}, "BEEF-vdW against rev-vdW-DF2": {"on_each_member's_sign": {"agree": 3, "disagree": 0}, "on_each_pair's_order": {"agree": 3, "disagree": 0}, "mean_difference": 0.51, "mean_absolute_difference_as_percent_of_the_mean_size": 22.5, "mean_absolute_difference_in_changes_between_members_as_percent_of_their_mean_size": 24.5}}}, {"quantity": "the change of work function, in eV", "methods_and_checks": ["Plane-wave PAW DFT in VASP 6.6.1, at 0 K with no vibrations. rev-vdW-DF2 relaxed the structures, and r²SCAN+rVV10, optB88-vdW and BEEF-vdW are single points on those. These calculations missed our marks against measured monolayers, as their changes of work function are off by 69 to 87%, mostly too negative, and their energies are unchecked. A second, harder search of 55 random layers found a packing over 0.1 eV lower for 3 of them, by up to 0.3 eV (16%). It moved their changes of work function, which depend strongly on the packing, by about 0.14 eV (12%) on average, and by up to 1.6 eV."], "members": [{"member": "R–COOH → RCOO* + ½ H₂", "rev-vdW-DF2": -1.27, "r²SCAN+rVV10": -1.25, "optB88-vdW": -1.22, "BEEF-vdW": -1.12}, {"member": "R–PO(OH)₂ → RPO₃H* + ½ H₂", "rev-vdW-DF2": -1.27, "r²SCAN+rVV10": -1.23, "optB88-vdW": -1.23, "BEEF-vdW": -1.12}, {"member": "R–SH → RS* + ½ H₂", "rev-vdW-DF2": -0.67, "r²SCAN+rVV10": -0.64, "optB88-vdW": -0.64, "BEEF-vdW": -0.53}], "agreement": {"margin": 0.3, "all methods": {"on_each_member's_sign": {"agree": 3, "disagree": 0}, "on_each_pair's_order": {"agree": 2, "disagree": 0, "too_close_to_tell": 1}}, "r²SCAN+rVV10 against rev-vdW-DF2": {"on_each_member's_sign": {"agree": 3, "disagree": 0}, "on_each_pair's_order": {"agree": 2, "disagree": 0, "too_close_to_tell": 1}, "mean_difference": 0.03, "mean_absolute_difference_as_percent_of_the_mean_size": 2.8, "mean_absolute_difference_in_changes_between_members_as_percent_of_their_mean_size": 3.3}, "optB88-vdW against rev-vdW-DF2": {"on_each_member's_sign": {"agree": 3, "disagree": 0}, "on_each_pair's_order": {"agree": 2, "disagree": 0, "too_close_to_tell": 1}, "mean_difference": 0.04, "mean_absolute_difference_as_percent_of_the_mean_size": 3.7, "mean_absolute_difference_in_changes_between_members_as_percent_of_their_mean_size": 3.3}, "BEEF-vdW against rev-vdW-DF2": {"on_each_member's_sign": {"agree": 3, "disagree": 0}, "on_each_pair's_order": {"agree": 2, "disagree": 0, "too_close_to_tell": 1}, "mean_difference": 0.147, "mean_absolute_difference_as_percent_of_the_mean_size": 13.7, "mean_absolute_difference_in_changes_between_members_as_percent_of_their_mean_size": 1.7}}}]}